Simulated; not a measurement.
{"formula": "Y5In3S", "space_group": "P6_3/mcm", "property": "phonon-limited electrical resistivity", "method": {"name": "An attempt at harmonic phonons and their coupling to the electrons by linear response in r²SCAN, without spin–orbit coupling", "program": "dft", "known_error": "In our tests, several metals that have been made had an imaginary phonon in PBEsol, and of the 48 that didn't, three had one in r²SCAN."}, "notes": ["The run wasn't on the structure given, but on the one to which it relaxes again in r²SCAN without moments."], "caution": "The crystal's structure or ground state is in some doubt; see the notes after the results.", "values": {"resistivity_300K_microohm_cm": null}, "structure": {"cell": {"a": 9.137, "c": 6.677}, "sites": [["Y", "4d", "1/3", "2/3", 0], ["Y", "6g", 0.2421, 0, 0.25], ["In", "6g", 0.5955, 0, 0.25], ["S", "2b", 0, 0, 0]], "relaxed_in": "r²SCAN", "starting_structure": "a guess, made by putting other elements into another crystal's structure, and relaxing or resizing it with learned potentials"}, "ground_state": {"method": "r²SCAN", "program": "dft", "energy_above_hull_meV_per_atom": 0, "magnetic_order": "ferromagnetic", "kind_of_order_is_decided_in_this_method": false}, "notes_on_the_results": {"notes": ["No value is given. The ground state has moments, which a run in PBEsol didn't keep, and this calculation is of the crystal without them.", "In r²SCAN it has an imaginary harmonic phonon, of 3.0i meV at q = (0.5, 0, 0) in the reciprocal axes of the cell that is given. The crystal may distort, or be held by its atoms' own motion, or the functional may be wrong. A mode this small can also come from too few k-points. In that phonon, In has 63% of the atoms' mean square displacement and Y 32%. That displacement is 75% along c and 25% in the plane of a and b. Of the mean square motion between In and its nearest neighbours (Y), 2% is along the bonds and the rest across them.", "The remaining notes are on the crystal's structure and ground state.", "The magnetic order is undecided, since the lowest states are too close to rank with confidence. DFT often gives a metal weak moments that the real one lacks, so this one's may not be real."]}, "run_times": {"this_property": ["r²SCAN single point (18 atoms, 36 k-points): 17 s on 4 vCPUs (Intel Xeon).", "r²SCAN single point (18 atoms, 288 k-points): 14 s on 16 vCPUs (Intel Xeon).", "r²SCAN relaxation (18 atoms, 96 k-points, 5 steps): 14 s on 16 vCPUs (Intel Xeon).", "r²SCAN DFPT electron–phonon coupling with its ground state, Boltzmann resistivity and Eliashberg equations, stopped early after an imaginary phonon (18 atoms, 4×4×4 k-mesh, 2×2×2 q-mesh): 4.9 min on 60 vCPUs (Intel Xeon).", "Together these used 5.1 vCPU-hours."]}}